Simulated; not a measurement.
{"formula": "Cu3Si", "space_group": "Cmcm", "property": "plasma frequency and Fermi velocity", "method": {"name": "r²SCAN", "program": "The DFT code and BoltzTraP2 26.3.1", "known_error": "In our tests on 28 metals, its plasma frequencies missed the measured ones by 13% in the median and were mostly too high, most of all in the magnets Fe and FeSn, at 1.7 and 2.6 times the measured."}, "notes": ["The sums over the Fermi surface are at 300 K, without spin–orbit coupling. The plasma frequency is Drude's, unscreened. All electrons are taken to have one mean free path λ, which isn't calculated. Correlations that make electrons heavier are left out."], "caution": "Some of these results are doubtful; see the notes after them.", "structure": {"cell": {"a": 5.134, "b": 35.499, "c": 4.088}, "sites": [["Cu", "4c", 0, 0.0422, 0.25], ["Cu", "4c", 0, 0.1681, 0.25], ["Cu", "4c", 0, 0.2932, 0.25], ["Cu", "4c", 0, 0.418, 0.25], ["Cu", "8g", 0.2487, 0.1041, 0.25], ["Cu", "8g", 0.2492, 0.4791, 0.25], ["Cu", "8g", 0.2494, 0.2292, 0.25], ["Cu", "8g", 0.2496, 0.3542, 0.25], ["Si", "4c", 0, 0.5415, 0.25], ["Si", "4c", 0, 0.6651, 0.25], ["Si", "4c", 0, 0.79, 0.25], ["Si", "4c", 0, 0.9151, 0.25]], "relaxed_in": "r²SCAN", "starting_structure": "a guess, made by putting other elements into another crystal's structure, and relaxing or resizing it with learned potentials"}, "values": {"plasma_frequency_eV": 6.56, "rms_fermi_velocity_1e5_m_per_s": 8.6, "resistivity_times_mean_free_path_1e-16_ohm_m2": 10.2, "lowest_plasma_frequency_eV": 5.92, "highest_plasma_frequency_eV": 7.41, "resistivity_times_mean_free_path_along_best_axis_1e-16_ohm_m2": 8.24, "resistivity_times_mean_free_path_along_worst_axis_1e-16_ohm_m2": 12.2}, "ground_state": {"method": "r²SCAN", "program": "dft", "energy_above_hull_meV_per_atom": 15, "magnetic_order": "none"}, "notes_on_the_results": {"notes": ["The plasma frequency is 7.41 eV along c, 6.26 along a and 5.92 along b, with a root mean square of 6.56. On their own k-mesh, these sums have 0.26 states per eV and atom at the Fermi level.", "The resistivity times λ is 8.24 × 10⁻¹⁶ Ω m² along c, 10.9 along a and 12.2 along b, with a harmonic mean of 10.2.", "A check of the slopes at some points suggests that the interpolation makes the plasma frequency about 4% too low."]}, "run_times": {"this_property": ["r²SCAN single point with band energies, 79 runs (32 atoms, 128 k-points): from 36 s (bands at 48 k-points) to 2.6 min (bands at 304 k-points) on 16 vCPUs, summing to 2.5 h.", "BoltzTraP2, band interpolation and Boltzmann transport, 5 runs (32 atoms): from 8 s (15 bands, 48 irreducible k-points) to 33 s (16 bands, 1,879 irreducible k-points) on 4 vCPUs (AMD EPYC), summing to 74 s.", "BoltzTraP2, band interpolation and Boltzmann transport, 2 runs (32 atoms, 16 bands): 1.9 min (5,174 irreducible k-points) and 14 min (13,984 irreducible k-points) on 32 vCPUs (Intel Xeon).", "Together these used 48 vCPU-hours."]}}